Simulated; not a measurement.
{"material": "Imma BaAg₂(011) on P6₃mc BeO(10-10)", "family": "metals on semiconductors and insulators", "design": {"substrate": "BeO", "film": "BaAg2", "fit": 1}, "method": "One abrupt interface between two stoichiometric slabs in vacuum, at 0 K, with the film strained to the substrate. Indices are on the axes of each space group's standard setting. Each crystal was relaxed beforehand in r²SCAN+rVV10 in VASP. The learned potential PET-MAD ranked its faces and endings, and with D3 chose the arrangement, and but for magnetic metals and some other magnets set the film's thinning and inner displacements and each slab's far face, which DFT holds as they are. r²SCAN+rVV10 in our DFT code (PAW, 480 eV, dipole correction) relaxed up to 6 Å on each side of the interface, and the same atoms of each slab alone, for up to three pairs of endings. The values are those of the pair with the highest work of separation less the cost of its two cuts, which is the potential's less what the bare slabs gain in DFT. Band edges are those of the unstrained bulk crystals in HSE06, plus any spin–orbit shift from r²SCAN in VASP, lined up by the atoms' potentials in each slab's middle, and followed to the interface along any field there.", "check_against_measurements": {"summary": "The barriers were compared with published measurements on 249 pairs, whatever face was measured and with a pair's two barriers related by its measured gap, and were 0.45 eV off for electrons and 0.53 for holes (root mean square), with the largest misses on wide gaps. Their differences between two substrates under one metal beat predicting none, though for electrons only narrowly without the gaps of over 5 eV, but those between two metals on one substrate didn't: they were 0.44 eV off against 0.38, though 70% of those measured at 0.2 eV or more had the right sign. The works were compared with those of 62 pairs, mostly from liquid drops on ceramics or glass and then raised by 28% (the median by which the solid metals' calculated surface energies exceed their liquids' measured surface tensions), and were 0.76 J/m² too high on average, most of all on nitrides, SiC and diamond, and their differences were worse than predicting none (1.04 against 0.54 J/m²). The dipole is unchecked. Where two metals' barriers were calculated to differ by 0.65 eV or more, the measured difference was typically a third of that, so a ranking of metals is the calculation's, and may not hold in real contacts. The 25 electron barriers that were calculated at 0.6 eV or less, with 1.5 eV or more for holes, were 0.5 eV too low on average. About a fifth of the library was added after this comparison: most of its magnets, ordered alloys and semimetals, every crystal of over 24 atoms, and those with Pr, Nd or a noble gas. Eleven electron barriers with those metals, seven of them Cr's, were then 0.77 eV off, or 0.43 without Cr on BN, which was 2.2 eV too low. Three more were stopped unfinished.", "properties": {"electron barrier": {"bar": "missed, with an error in a change of substrate of 0.63 eV, against a bar of 0.40 and 1.31 for predicting no change", "least_change_taken_as_resolved": "0.65 eV"}, "hole barrier": {"bar": "missed, with an error in a change of substrate of 0.80 eV, against a bar of 0.40 and 1.71 for predicting no change", "least_change_taken_as_resolved": "0.8 eV"}}, "failed": {"a barrier's change between two metals on one substrate": "an error of 0.44 eV, against a bar of 0.40 and 0.38 for predicting no change", "work of separation": "an error in a change of 1.04 J/m², against a bar of 0.45 and 0.54 for predicting no change"}}, "known_limit": "Against measurements of liquid metals on crystals with a gap, this method's works of separation did worse than predicting no change. They are those of ideal, clean faces, and can be many times the measured ones, above all on diamond, SiC and nitrides.", "warnings": ["Nothing tests how far the two crystals would react in time, or whether this interface could be grown. Other faces, endings or oxygen contents can give very different values."], "substrate": {"formula": "BeO", "space_group": "P6_3mc", "lattice_lengths_A": [2.689, 2.689, 4.366], "face": "(10-10)", "cells_in_the_ending": 1, "outer_planes_before_relaxing": "BeO, BeO at 0.8 Å, BeO at 2.3 Å", "on_the_relaxed_bare_face": "each element's outermost atom lies at a depth of 0.0 Å for O and 0.2 Å for Be", "hse06_gap_eV": 9.59, "r2scan_rvv10_gap_without_spin_orbit_coupling_eV": 8.51, "spin_orbit_coupling_included": false, "bare_ionisation_energy_eV": 8.48, "bare_electron_affinity_eV": -1.11}, "film": {"formula": "BaAg2", "space_group": "Imma", "lattice_lengths_A": [4.95, 7.989, 8.359], "face": "(011)", "cells_in_the_ending": 1, "outer_planes_before_relaxing": "BaAg, Ag at 1.1 Å, Ag at 2.3 Å", "on_the_relaxed_bare_face": "each element's outermost atom lies at a depth of 0.0 Å for Ba and 0.4 Å for Ag", "note": "The lattice lengths are the unstrained crystal's, and the bare levels the strained film's.", "bare_work_function_eV": 2.35}, "fit": "3 cells of BaAg₂(011) on 7 of BeO(10-10), with [3-11] along [1-21-6], in 82.2 Å² and 232 atoms; the film is strained by +0.4% and −4.7% in the plane and +2.9% along its normal", "values": {"electron_barrier_eV": 4.07, "hole_barrier_eV": 5.53, "work_of_separation_J_per_m2": 0.77, "shortest_distance_across_A": 2.61, "interface_dipole_eV": -0.6}, "standard_errors": {}, "definitions": {"electron_barrier_eV": "The substrate's conduction edge less the Fermi level.", "hole_barrier_eV": "The Fermi level less the substrate's valence edge.", "work_of_separation_J_per_m2": "The energy to part the interface into two relaxed slabs, with the film still strained.", "shortest_distance_across_A": "The shortest distance between an atom of the substrate and one of the film.", "interface_dipole_eV": "How far joining raises the film's levels against the substrate's, from where a common vacuum level puts them."}, "search": ["the learned potential PET-MAD, with D3's dispersion, relaxed 32 placings, and has a work of separation of 1.06 J/m² for this one", "BeO ends, before relaxing and in one cell of its face, in BeO, BeO at 0.8 Å, BeO at 2.3 Å", "BaAg₂ ends, before relaxing and in one cell of its face, in BaAg, Ag at 1.1 Å, Ag at 2.3 Å"], "other_endings": [], "bonding": "shortest distance across 2.61 Å (Ba–O, the film's atom first); contacts within 1.17 times their covalent radii and 0.7 Å of both atoms' shortest: Ba–O 6.1 per nm² at 2.61–3.06 Å, Ag–Be 1.2 per nm² at 2.70 Å, Ba–Be 3.7 per nm² at 3.14–3.37 Å", "structure": {"cell_A": [[2.689, 8.732, 0.0], [-8.066, 4.366, 0.0], [0.0, 0.0, 40.32]], "symbols": "Be O Be O Be O Be O Be O Be O Be O Be O Be O Be O Be O Be O Be O Be O Be O Be O Be O Be O Be O Be O Be O Be O Be O Be O Be O Be O Be O Be O Be O Be O Be O Be O Be O Be O Be O Be O Be O Be O Be O Be O Be O Be O Be O Be O Be O Be O Be O Be O Be O Be O Be O Be O Be O Be O Be O Be O Be O Be O Be O Be O Be O Be O Be O Be O Be O Be O Be O Be O Be O Be O Be O Be O Be O Be O Be O Be O Be O Be O Be O Be O Be O Be O Be O Be O Be O Be O Be O Be O Be O Be O Be O Be O Be O Be O Be O Be O Be O Be O Ba Ag Ag Ag Ag Ba Ba Ag Ag Ag Ag Ba Ba Ag Ag Ag Ag Ba Ba Ag Ag Ag Ag Ba Ba Ag Ag Ag Ag Ba Ba Ag Ag Ag Ag Ba", "substrate_atoms": 196, "positions_from_the_learned_potential_A": [[-2.69, 8.59, 6.96], [-2.69, 7.11, 6.74], [-4.03, 6.56, 7.37], [-4.04, 4.9, 7.44], [-4.03, 8.72, 9.06], [-4.03, 7.09, 9.03], [-2.69, 6.56, 9.78], [-2.69, 4.9, 9.79], [-2.69, 8.73, 11.34], [-2.69, 7.08, 11.34], [-4.03, 6.55, 12.12], [-4.03, 4.9, 12.12], [-4.03, 8.73, 13.67], [-4.03, 7.08, 13.67], [-2.69, 6.55, 14.45], [-2.69, 4.9, 14.45], [-2.69, 8.73, 16.0], [-2.69, 7.08, 16.0], [-4.03, 6.55, 16.78], [-4.03, 4.9, 16.78], [-4.03, 8.74, 18.3], [-4.04, 7.09, 18.36], [-5.39, 6.53, 19.04], [-5.38, 4.91, 19.13], [-2.67, 8.75, 20.69], [-2.69, 7.09, 20.69], [-4.04, 6.39, 21.09], [-4.01, 4.92, 21.43], [-5.38, 4.23, 6.96], [-2.69, 11.48, 6.74], [-4.03, 10.93, 7.37], [-4.04, 9.27, 7.44], [-6.72, 4.35, 9.06], [-4.03, 11.45, 9.03], [-2.69, 10.93, 9.78], [-2.69, 9.27, 9.79], [-5.38, 4.37, 11.34], [-2.69, 11.45, 11.34], [-4.03, 10.92, 12.12], [-4.03, 9.27, 12.12], [-6.72, 4.37, 13.67], [-4.03, 11.45, 13.67], [-2.69, 10.92, 14.45], [-2.69, 9.27, 14.45], [-5.38, 4.37, 16.0], [-2.69, 11.45, 16.0], [-4.03, 10.92, 16.78], [-4.03, 9.27, 16.78], [-6.72, 4.38, 18.31], [-4.03, 11.46, 18.36], [-5.38, 10.9, 19.02], [-5.37, 9.28, 19.1], [-5.39, 4.38, 20.75], [-2.68, 11.46, 20.69], [-4.02, 10.79, 21.12], [-4.03, 9.3, 21.41], [-0.0, 8.59, 6.96], [-0.0, 7.11, 6.74], [-1.35, 6.56, 7.37], [-1.35, 4.9, 7.44], [-1.34, 8.72, 9.06], [-1.35, 7.09, 9.03], [-0.0, 6.56, 9.78], [-0.0, 4.9, 9.79], [-0.0, 8.73, 11.34], [-0.0, 7.08, 11.34], [-1.34, 6.55, 12.12], [-1.34, 4.9, 12.12], [-1.34, 8.73, 13.67], [-1.34, 7.08, 13.67], [-0.0, 6.55, 14.45], [-0.0, 4.9, 14.45], [-0.0, 8.73, 16.0], [-0.0, 7.08, 16.0], [-1.34, 6.55, 16.78], [-1.34, 4.9, 16.78], [-1.34, 8.75, 18.31], [-1.34, 7.09, 18.35], [-2.68, 6.54, 19.03], [-2.69, 4.91, 19.11], [-0.01, 8.74, 20.72], [0.0, 7.09, 20.69], [-1.34, 6.44, 21.19], [-1.36, 4.94, 21.43], [-2.69, 4.23, 6.96], [-2.69, 2.74, 6.74], [-4.03, 2.2, 7.37], [-1.35, 9.27, 7.44], [-4.03, 4.35, 9.06], [-4.03, 2.72, 9.03], [-2.69, 2.19, 9.78], [-0.0, 9.27, 9.79], [-2.69, 4.37, 11.34], [-2.69, 2.72, 11.34], [-1.34, 10.92, 12.12], [-1.34, 9.27, 12.12], [-4.03, 4.37, 13.67], [-4.03, 2.72, 13.67], [-2.69, 2.18, 14.45], [-0.0, 9.27, 14.45], [-2.69, 4.37, 16.0], [-2.69, 2.72, 16.0], [-1.34, 10.92, 16.78], [-1.34, 9.27, 16.78], [-4.04, 4.38, 18.31], [-4.03, 2.73, 18.35], [-2.68, 10.9, 19.03], [-2.69, 9.28, 19.1], [-2.69, 4.39, 20.66], [-2.69, 2.73, 20.71], [-1.35, 10.77, 21.17], [-1.35, 9.29, 21.38], [-5.38, 8.59, 6.96], [-5.38, 7.11, 6.74], [-6.72, 6.56, 7.37], [-6.72, 4.9, 7.44], [-6.72, 8.72, 9.06], [-6.72, 7.09, 9.03], [-5.38, 6.56, 9.78], [-5.38, 4.9, 9.79], [-5.38, 8.73, 11.34], [-5.38, 7.08, 11.34], [-6.72, 6.55, 12.12], [-6.72, 4.9, 12.12], [-6.72, 8.73, 13.67], [-6.72, 7.08, 13.67], [-5.38, 6.55, 14.45], [-5.38, 4.9, 14.45], [-5.38, 8.73, 16.0], [-5.38, 7.08, 16.0], [-6.72, 6.55, 16.78], [-6.72, 4.9, 16.78], [1.34, 4.38, 18.31], [-6.72, 7.1, 18.35], [0.01, 2.17, 19.04], [-0.0, 0.55, 19.1], [-5.39, 8.75, 20.67], [-5.38, 7.09, 20.71], [-6.73, 6.43, 21.22], [-6.75, 4.93, 21.42], [-5.38, 12.96, 6.96], [-5.38, 11.48, 6.74], [1.34, 6.56, 7.37], [1.34, 4.9, 7.44], [1.34, 8.72, 9.06], [1.34, 7.09, 9.03], [-5.38, 10.93, 9.78], [-5.38, 9.27, 9.79], [-5.38, 13.1, 11.34], [-5.38, 11.45, 11.34], [1.34, 6.55, 12.12], [1.34, 4.9, 12.12], [1.34, 8.73, 13.67], [1.34, 7.08, 13.67], [-5.38, 10.92, 14.45], [-5.38, 9.27, 14.45], [-5.38, 13.1, 16.0], [-5.38, 11.45, 16.0], [1.34, 6.55, 16.78], [1.34, 4.9, 16.78], [1.34, 8.74, 18.31], [1.34, 7.09, 18.35], [-0.0, 6.53, 19.04], [-0.0, 4.91, 19.12], [-8.05, 4.39, 20.67], [-5.38, 11.46, 20.71], [1.34, 6.39, 21.11], [1.36, 4.92, 21.38], [-0.0, 4.23, 6.96], [-0.0, 2.74, 6.74], [-1.35, 2.2, 7.37], [1.34, 9.27, 7.44], [-1.34, 4.35, 9.06], [-1.35, 2.72, 9.03], [-0.0, 2.19, 9.78], [-0.0, 0.54, 9.79], [-0.0, 4.37, 11.34], [-0.0, 2.72, 11.34], [-1.34, 2.18, 12.12], [1.34, 9.27, 12.12], [-1.34, 4.37, 13.67], [-1.34, 2.72, 13.67], [-0.0, 2.18, 14.45], [-0.0, 0.53, 14.45], [-0.0, 4.37, 16.0], [-0.0, 2.72, 16.0], [-1.34, 2.18, 16.78], [1.34, 9.27, 16.78], [-1.34, 4.38, 18.31], [-1.34, 2.72, 18.36], [-2.69, 2.16, 19.02], [0.01, 9.28, 19.11], [0.0, 4.38, 20.73], [0.0, 2.73, 20.69], [-1.34, 2.04, 21.08], [1.35, 9.3, 21.42], [1.37, 6.03, 33.58], [-3.45, 11.71, 33.11], [-3.66, 9.07, 32.45], [-5.99, 8.13, 31.15], [0.18, 5.53, 30.08], [-4.69, 11.2, 30.01], [-6.15, 8.04, 27.59], [-2.96, 9.35, 27.56], [-4.88, 11.13, 26.48], [0.85, 5.81, 25.19], [0.66, 3.17, 24.44], [-4.21, 8.88, 24.03], [-4.9, 6.03, 33.58], [-1.66, 7.35, 33.11], [-1.87, 4.71, 32.45], [-4.19, 3.76, 31.15], [-6.09, 5.53, 30.08], [-2.9, 6.83, 30.01], [-4.34, 3.69, 27.59], [-1.17, 4.98, 27.55], [-3.05, 6.76, 26.44], [-5.4, 5.82, 25.16], [-5.6, 3.14, 24.53], [-2.44, 4.51, 23.91], [-0.42, 10.4, 33.58], [0.14, 2.98, 33.11], [-0.08, 0.34, 32.45], [0.29, 8.13, 31.15], [-1.61, 9.9, 30.08], [-1.1, 2.47, 30.01], [0.12, 8.06, 27.58], [-7.44, 4.99, 27.56], [-1.25, 2.41, 26.43], [-0.88, 10.17, 25.17], [-1.12, 7.54, 24.45], [2.16, 8.87, 23.94]], "relaxed_positions_A": [[-2.69, 8.59, 6.96], [-2.69, 7.11, 6.74], [-4.03, 6.56, 7.37], [-4.04, 4.9, 7.44], [-4.03, 8.72, 9.06], [-4.03, 7.09, 9.03], [-2.69, 6.56, 9.78], [-2.69, 4.9, 9.79], [-2.69, 8.73, 11.34], [-2.69, 7.08, 11.34], [-4.03, 6.55, 12.12], [-4.03, 4.9, 12.12], [-4.03, 8.73, 13.67], [-4.03, 7.08, 13.67], [-2.69, 6.55, 14.45], [-2.69, 4.9, 14.45], [-2.69, 8.73, 16.0], [-2.69, 7.08, 16.0], [-4.03, 6.55, 16.78], [-4.03, 4.9, 16.78], [-4.03, 8.74, 18.33], [-4.04, 7.08, 18.34], [-5.39, 6.53, 19.09], [-5.38, 4.9, 19.11], [-2.68, 8.74, 20.7], [-2.69, 7.08, 20.68], [-4.03, 6.41, 21.17], [-4.01, 4.92, 21.41], [-5.38, 4.23, 6.96], [-2.69, 11.48, 6.74], [-4.03, 10.93, 7.37], [-4.04, 9.27, 7.44], [-6.72, 4.35, 9.06], [-4.03, 11.45, 9.03], [-2.69, 10.93, 9.78], [-2.69, 9.27, 9.79], [-5.38, 4.37, 11.34], [-2.69, 11.45, 11.34], [-4.03, 10.92, 12.12], [-4.03, 9.27, 12.12], [-6.72, 4.37, 13.67], [-4.03, 11.45, 13.67], [-2.69, 10.92, 14.45], [-2.69, 9.27, 14.45], [-5.38, 4.37, 16.0], [-2.69, 11.45, 16.0], [-4.03, 10.92, 16.78], [-4.03, 9.27, 16.78], [-6.71, 4.37, 18.34], [-4.03, 11.45, 18.34], [-5.37, 10.9, 19.08], [-5.37, 9.27, 19.09], [-5.39, 4.38, 20.77], [-2.69, 11.46, 20.67], [-4.0, 10.84, 21.33], [-4.03, 9.29, 21.38], [-0.0, 8.59, 6.96], [-0.0, 7.11, 6.74], [-1.35, 6.56, 7.37], [-1.35, 4.9, 7.44], [-1.34, 8.72, 9.06], [-1.35, 7.09, 9.03], [-0.0, 6.56, 9.78], [0.0, 4.9, 9.79], [0.0, 8.73, 11.34], [0.0, 7.08, 11.34], [-1.34, 6.55, 12.12], [-1.34, 4.9, 12.12], [-1.34, 8.73, 13.67], [-1.34, 7.08, 13.67], [0.0, 6.55, 14.45], [0.0, 4.9, 14.45], [0.0, 8.73, 16.0], [0.0, 7.08, 16.0], [-1.34, 6.55, 16.78], [-1.34, 4.9, 16.78], [-1.34, 8.74, 18.34], [-1.34, 7.09, 18.33], [-2.68, 6.54, 19.08], [-2.69, 4.9, 19.09], [-0.02, 8.74, 20.73], [0.0, 7.08, 20.69], [-1.34, 6.49, 21.41], [-1.36, 4.92, 21.39], [-2.69, 4.23, 6.96], [-2.69, 2.74, 6.74], [-4.03, 2.2, 7.37], [-1.35, 9.27, 7.44], [-4.03, 4.35, 9.06], [-4.03, 2.72, 9.03], [-2.69, 2.19, 9.78], [0.0, 9.27, 9.79], [-2.69, 4.37, 11.34], [-2.69, 2.72, 11.34], [-1.34, 10.92, 12.12], [-1.34, 9.27, 12.12], [-4.03, 4.37, 13.67], [-4.03, 2.72, 13.67], [-2.69, 2.18, 14.45], [0.0, 9.27, 14.45], [-2.69, 4.37, 16.0], [-2.69, 2.72, 16.0], [-1.34, 10.92, 16.78], [-1.34, 9.27, 16.78], [-4.04, 4.38, 18.34], [-4.03, 2.72, 18.34], [-2.69, 10.91, 19.08], [-2.69, 9.27, 19.08], [-2.68, 4.39, 20.67], [-2.69, 2.73, 20.72], [-1.37, 10.79, 21.26], [-1.35, 9.29, 21.34], [-5.38, 8.59, 6.96], [-5.38, 7.11, 6.74], [-6.72, 6.56, 7.37], [-6.72, 4.9, 7.44], [-6.72, 8.72, 9.06], [-6.72, 7.09, 9.03], [-5.38, 6.56, 9.78], [-5.38, 4.9, 9.79], [-5.38, 8.73, 11.34], [-5.38, 7.08, 11.34], [-6.72, 6.55, 12.12], [-6.72, 4.9, 12.12], [-6.72, 8.73, 13.67], [-6.72, 7.08, 13.67], [-5.38, 6.55, 14.45], [-5.38, 4.9, 14.45], [-5.38, 8.73, 16.0], [-5.38, 7.08, 16.0], [-6.72, 6.55, 16.78], [-6.72, 4.9, 16.78], [1.34, 4.38, 18.34], [-6.72, 7.09, 18.33], [0.01, 2.18, 19.08], [0.0, 0.54, 19.08], [-5.38, 8.74, 20.7], [-5.38, 7.08, 20.72], [-6.74, 6.46, 21.38], [-6.75, 4.92, 21.4], [-5.38, 12.96, 6.96], [-5.38, 11.48, 6.74], [1.34, 6.56, 7.37], [1.34, 4.9, 7.44], [1.34, 8.72, 9.06], [1.34, 7.09, 9.03], [-5.38, 10.93, 9.78], [-5.38, 9.27, 9.79], [-5.38, 13.1, 11.34], [-5.38, 11.45, 11.34], [1.34, 6.55, 12.12], [1.34, 4.9, 12.12], [1.34, 8.73, 13.67], [1.34, 7.08, 13.67], [-5.38, 10.92, 14.45], [-5.38, 9.27, 14.45], [-5.38, 13.1, 16.0], [-5.38, 11.45, 16.0], [1.34, 6.55, 16.78], [1.34, 4.9, 16.78], [1.34, 8.74, 18.33], [1.35, 7.08, 18.34], [-0.01, 6.54, 19.09], [-0.0, 4.9, 19.1], [-8.05, 4.39, 20.67], [-5.38, 11.46, 20.71], [1.33, 6.41, 21.19], [1.36, 4.92, 21.37], [-0.0, 4.23, 6.96], [-0.0, 2.74, 6.74], [-1.35, 2.2, 7.37], [1.34, 9.27, 7.44], [-1.34, 4.35, 9.06], [-1.35, 2.72, 9.03], [-0.0, 2.19, 9.78], [0.0, 0.54, 9.79], [0.0, 4.37, 11.34], [0.0, 2.72, 11.34], [-1.34, 2.18, 12.12], [1.34, 9.27, 12.12], [-1.34, 4.37, 13.67], [-1.34, 2.72, 13.67], [0.0, 2.18, 14.45], [0.0, 0.53, 14.45], [0.0, 4.37, 16.0], [0.0, 2.72, 16.0], [-1.34, 2.18, 16.78], [1.34, 9.27, 16.78], [-1.34, 4.37, 18.34], [-1.35, 2.72, 18.34], [-2.69, 2.17, 19.07], [0.0, 9.27, 19.09], [-0.0, 4.38, 20.75], [0.0, 2.72, 20.67], [-1.33, 2.07, 21.19], [1.35, 9.29, 21.37], [1.39, 5.87, 33.3], [-3.43, 11.55, 32.82], [-3.64, 8.91, 32.16], [-5.97, 7.96, 30.86], [0.2, 5.37, 29.8], [-4.67, 11.04, 29.72], [-6.14, 7.91, 27.31], [-2.89, 9.22, 27.25], [-4.87, 10.97, 26.25], [0.78, 5.68, 24.91], [0.62, 3.02, 24.07], [-4.26, 8.71, 23.91], [-4.88, 5.87, 33.3], [-1.64, 7.18, 32.82], [-1.85, 4.55, 32.16], [-4.18, 3.6, 30.86], [-6.07, 5.37, 29.8], [-2.88, 6.67, 29.72], [-4.33, 3.52, 27.3], [-1.09, 4.84, 27.25], [-3.05, 6.6, 26.23], [-5.47, 5.61, 24.94], [-5.65, 2.93, 24.04], [-2.45, 4.39, 23.8], [-0.4, 10.24, 33.3], [0.15, 2.82, 32.82], [-0.06, 0.18, 32.16], [0.3, 7.96, 30.86], [-1.59, 9.74, 29.8], [-1.09, 2.31, 29.72], [0.13, 7.91, 27.3], [-7.36, 4.86, 27.26], [-1.26, 2.24, 26.21], [-0.92, 10.0, 24.88], [-1.2, 7.38, 23.96], [2.21, 8.74, 23.82]], "largest_force_eV_per_A": 0.036}, "run_times": ["structure search with the learned potential PET-MAD and D3 (232 atoms): 649 s on 16 vCPUs (AMD EPYC).", "r²SCAN+rVV10 potentials and edges of a bulk crystal in our DFT code (4 atoms): 3 s on 16 vCPUs (AMD EPYC).", "HSE06 band edges of a bulk crystal in our DFT code (4 atoms): 4 s on 16 vCPUs (AMD EPYC).", "r²SCAN+rVV10 relaxation of a slab in our DFT code (232 atoms): 1,323 s on 16 vCPUs (AMD EPYC).", "r²SCAN+rVV10 single point of a slab in our DFT code, 2 runs (196 to 232 atoms): 120 to 322 s each on 16 vCPUs (AMD EPYC).", "r²SCAN+rVV10 relaxation of a slab in our DFT code (196 atoms): 124 s on 16 vCPUs (AMD EPYC).", "r²SCAN+rVV10 relaxation of a slab in our DFT code (36 atoms): 83 s on 16 vCPUs (AMD EPYC).", "r²SCAN+rVV10 single point of a slab in our DFT code (36 atoms): 241 s on 16 vCPUs (Intel Xeon)."]}